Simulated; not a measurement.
{"property": "segregation of a dopant, solute or vacancy to a planar fault", "host": "Mo", "host_structure": "bcc", "fault": "top of the slip by 1/2[1 1 -1] on (1 1 2)", "guest": "Sc on a site of Mo", "series": ["Guests on sites of Mo at the top of the slip by 1/2[1 1 -1] on (1 1 2) in bcc Mo"], "definition": "A segregation energy is that of the cell with the guest at a site, less that with it at the reference, 11.0 Å from the fault's middle. A negative one means that the fault binds the guest. The crystal has slipped by 0.43 of the vector, where its energy is highest, so a negative one lowers the barrier to slip.", "method": "r²SCAN, with plane waves and PAW, in a fixed periodic cell of 102 sites, in which the faults lie 22 Å apart and the guest 8.9 Å from its images. The learned potential PET-MAD, which knows no charge, relaxed 15 starts, with the guest or its neighbours pushed off each site. r²SCAN relaxed every atom, from each ideal site, keeping each start's symmetry, with each atomic plane's centre held sideways. The plane waves faded out smoothly about a cutoff of 450 eV, with Gaussian smearing of 0.2 eV, and energies are taken to zero width. It was relaxed on 4×4×1 k-points, and its energy is on 7×7×2. The DFT code's search for lower electronic states ran on each final structure, on the coarser mesh, and included magnetic ones. PBEsol and RPBE repeated the main sites as single points on r²SCAN's structures, at 300 and 300 eV. The structures were scaled by 0.993 for PBEsol and 1.008 for RPBE, which brings the pure host to that functional's own volume. There is no spin–orbit coupling, and no vibration or temperature. Neighbours are listed out to 3.33 Å, or to 1.22 times the nearest one's distance if that is more.", "known_errors": "These segregation energies haven't been checked against measurements. Wider or longer cells, or denser k-meshes, moved the energies of ten substitutional solutes in nonmagnetic elemental metals by 0.005 eV (5%) on average, and at most by 0.02. Larger cells weren't tried in compounds. A search with three times the starts and no symmetry changed one of 13 cases drawn at random, none of them an interstitial, by over 0.01 eV. That was Ni in TiN, by 0.06, which can leave its site in several directions. A metal's expansion is an estimate, corrected by the finer mesh's stress and a guessed stiffness, and can differ by 0.05 Å from its relaxed structure's.", "doubts": ["Some of these results are doubtful; see the notes after them."], "segregation_energy_on_the_site_nearest_the_fault's_middle_eV": {"r2SCAN": -0.315, "PBEsol": -0.212, "RPBE": -0.255}, "agreement": "The methods agree on the sign. They span 0.103, or 40% of their mean size.", "sites": [{"height_ang": -0.75, "segregation_energy_eV": {"r2SCAN": -0.315, "PBEsol": -0.212, "RPBE": -0.255}, "r2SCAN": {"without_the_guest": {"neighbours_ang": "2 Mo at 2.701, 3 Mo at 2.724, 2 Mo at 2.729, 1 Mo at 2.857, 3 Mo at 3.147", "bader_charge_e": -0.03}, "neighbours_ang": "2 Mo at 2.774, 3 Mo at 2.817, 1 Mo at 2.840, 1 Mo at 2.908, 1 Mo at 2.930, 2 Mo at 3.172, 1 Mo at 3.215", "move_off_the_site_ang": 0.09, "bader_charge_e": 1.37, "segregation_on_the_coarser_mesh_eV": -0.301}}, {"height_ang": -2.03, "segregation_energy_eV": {"r2SCAN": -0.093, "PBEsol": -0.027, "RPBE": -0.058}, "r2SCAN": {"without_the_guest": {"neighbours_ang": "1 Mo at 2.715, 4 Mo at 2.727, 2 Mo at 2.730, 1 Mo at 2.857, 1 Mo at 3.139, 4 Mo at 3.150", "bader_charge_e": 0.02}, "neighbours_ang": "1 Mo at 2.777, 2 Mo at 2.795, 2 Mo at 2.816, 2 Mo at 2.821, 1 Mo at 2.843, 2 Mo at 3.123, 1 Mo at 3.168, 2 Mo at 3.186", "move_off_the_site_ang": 0.06, "bader_charge_e": 1.38, "segregation_on_the_coarser_mesh_eV": -0.09}}, {"height_ang": -3.32, "segregation_energy_eV": {"r2SCAN": 0.085}, "r2SCAN": {"without_the_guest": {"neighbours_ang": "1 Mo at 2.715, 3 Mo at 2.722, 4 Mo at 2.730, 1 Mo at 3.139, 3 Mo at 3.145, 2 Mo at 3.152", "bader_charge_e": 0.01}, "neighbours_ang": "3 Mo at 2.776, 4 Mo at 2.781, 1 Mo at 2.787, 1 Mo at 3.141, 3 Mo at 3.148, 2 Mo at 3.155", "move_off_the_site_ang": 0.0, "bader_charge_e": 1.36, "segregation_on_the_coarser_mesh_eV": 0.084}}, {"height_ang": -9.74, "segregation_energy_eV": {"r2SCAN": -0.032}, "r2SCAN": {"without_the_guest": {"neighbours_ang": "7 Mo at 2.728, 1 Mo at 2.732, 5 Mo at 3.150, 1 Mo at 3.154", "bader_charge_e": 0.0}, "neighbours_ang": "4 Mo at 2.777, 4 Mo at 2.782, 5 Mo at 3.154, 1 Mo at 3.158", "move_off_the_site_ang": 0.0, "bader_charge_e": 1.36, "segregation_on_the_coarser_mesh_eV": -0.055}}, {"height_ang": -11.03, "role": "the reference", "stands_at_eV": 0.0, "r2SCAN": {"without_the_guest": {"neighbours_ang": "8 Mo at 2.729, 6 Mo at 3.150", "bader_charge_e": 0.0}, "neighbours_ang": "4 Mo at 2.777, 4 Mo at 2.782, 6 Mo at 3.154", "move_off_the_site_ang": 0.0, "bader_charge_e": 1.36}}], "relaxation_volume_at_the_reference_from_the_cell's_pressure_r2SCAN_ang3": 3.0, "clean_fault_r2SCAN": {"energy_mJ_per_m2": 1591, "expansion_along_the_normal_ang": 0.18, "volume_for_each_site_ang3": 15.77}, "perfect_crystal_r2SCAN": {"space_group": "Im-3m (229)", "unstrained_cell_to_which_the_indices_refer": {"a_ang": 3.151, "b_ang": 3.151, "c_ang": 3.151, "alpha": 90.0, "beta": 90.0, "gamma": 90.0}, "bulk_modulus_at_fixed_shape_and_sites_GPa": 272}, "structures_r2SCAN": {"about": "The atoms are those nearest the guest, in Å from it, with z along the fault's normal.", "cell_ang": [[0.0, -8.912, 0.0], [8.186, 4.456, 0.0], [0.646, -2.228, 22.051]], "at_a_height_of_-0.75_ang": ["Sc 0.000 0.000 0.000", "Mo -0.282 2.346 1.452", "Mo -0.283 -2.343 1.457", "Mo 0.909 0.000 -2.664", "Mo -0.934 -2.264 -1.393", "Mo -0.932 2.265 -1.395", "Mo 0.630 0.003 2.769", "Mo 2.907 0.005 -0.095", "Mo -2.929 -0.002 -0.101", "Mo 1.816 -2.209 -1.370", "Mo 1.816 2.213 -1.370", "Mo -1.830 0.001 -2.643", "Mo -2.069 0.001 2.695", "Mo 2.440 -2.230 1.420", "Mo 2.447 2.233 1.420", "Mo -2.982 2.232 1.418", "Mo -2.986 -2.232 1.420", "Mo 3.354 0.001 2.691", "Mo -0.011 4.460 -0.134", "Mo -3.644 -2.211 -1.382", "Mo -3.642 2.213 -1.381", "Mo 3.651 0.002 -2.663", "Mo -0.012 -2.228 -3.938", "Mo -0.011 2.231 -3.939", "Mo -1.189 2.240 4.006", "Mo -1.189 -2.236 4.007", "Mo 1.553 -2.230 4.007", "Mo 1.554 2.232 4.008"], "at_the_reference": ["Sc 0.000 0.000 0.000", "Mo 2.776 0.000 0.003", "Mo -2.776 0.000 -0.003", "Mo 0.916 0.000 -2.623", "Mo -0.916 0.000 2.623", "Mo 0.923 2.273 1.308", "Mo -0.923 -2.273 -1.308", "Mo 0.923 -2.274 1.309", "Mo -0.923 2.274 -1.309", "Mo 1.827 -2.225 -1.287", "Mo -1.827 2.225 1.287", "Mo 1.827 2.225 -1.286", "Mo -1.827 -2.225 1.286", "Mo 1.822 0.000 2.576", "Mo -1.822 0.000 -2.576", "Mo 3.632 -2.228 1.295", "Mo -3.632 2.228 -1.295", "Mo 3.633 2.228 1.295", "Mo -3.633 -2.228 -1.295", "Mo 0.000 -4.456 0.000", "Mo -3.641 0.000 2.578", "Mo 3.641 0.000 -2.578", "Mo -0.001 -2.235 -3.868", "Mo 0.001 2.235 3.868", "Mo 0.000 2.235 -3.868", "Mo 0.000 -2.235 3.868"]}, "notes_on_the_results": {"doubts": ["The two farthest sites differ by 0.032 eV, or 10% of the largest energy near the fault, so the reference is that uncertain."]}, "run_times": ["r²SCAN relaxation of the perfect crystal, in the DFT code (1 atoms): 13 s on 8 vCPUs (AMD EPYC).", "r²SCAN single points of the perfect crystal, in the DFT code, in which at least one calculation stopped for want of memory (17 atoms): 650 s on 8 vCPUs (AMD EPYC).", "r²SCAN relaxations and single points along a slip, in the DFT code, 2 runs (17 atoms): 301 to 2,166 s each on 16 vCPUs (AMD EPYC).", "a search of a guest's sites and forms on the learned potential PET-MAD (102 atoms): 44 s on 16 vCPUs (AMD EPYC).", "r²SCAN runs of the wide cell without a guest, in the DFT code, 2 runs (102 atoms): 323 to 820 s each on 16 vCPUs (AMD EPYC, Intel Xeon).", "r²SCAN relaxation and single point of a guest at one site, in the DFT code, 5 runs (102 atoms): 2,289 to 8,880 s each on 16 vCPUs (AMD EPYC 9755, Intel Xeon, Intel Xeon 6975P-C).", "PBEsol search for the perfect crystal's volume, in the DFT code (1 atoms): 5 s on 8 vCPUs (AMD EPYC).", "PBEsol single points on r²SCAN's structures, in the DFT code, 3 runs (102 atoms): 429 to 697 s each on 16 vCPUs (AMD EPYC, AMD EPYC 9755, Intel Xeon 6975P-C).", "RPBE search for the perfect crystal's volume, in the DFT code (1 atoms): 6 s on 8 vCPUs (AMD EPYC).", "RPBE single points on r²SCAN's structures, in the DFT code, 3 runs (102 atoms): 510 to 641 s each on 16 vCPUs (AMD EPYC, Intel Xeon, Intel Xeon 6975P-C)."]}